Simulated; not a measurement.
{"series": "Adsorption of HCHO on bare oxides", "what_changes": "the oxide", "about": "These values are gathered from the members' own records, and the series may have further members that aren't given here. A pair of members is compared in the methods that have both. The methods disagree on it if two put it in opposite orders, each by more than any stated margin, and it's otherwise too close to tell if one is within that margin. Signs are counted likewise. A percentage is null where the mean size is within the margin. Agreement between methods doesn't show that they're right.", "quantities": [{"quantity": "adsorption energy, in eV", "methods_and_checks": ["Plane-wave PAW DFT, with one adsorbate in a periodic slab's cell. A learned potential proposed the poses, r²SCAN+rVV10 relaxed the best, and the other functionals took its lowest structure, which they relaxed again on metals and left as it was elsewhere, so another form may be lower in them. Each value is for the lowest structure found in which the adsorbate stays whole, counted from the clean slab and the free adsorbate, and is negative for binding. A member that reacted in every start, or in effect in its lowest structure, is missing. Reactions weren't searched for and no barrier was calculated, so a member with no remark on a lower product may be only metastable too. Members can also differ in their cell, as each one's coverage shows, and unlike surfaces in their slab's thickness and in how fully they're ended."], "members": [{"member": "bare α-Al₂O₃(0001)", "note": "0.7 per nm²; O bonded to the surface's Al at 1.75 Å", "r²SCAN+rVV10": -1.72, "rev-vdW-DF2": -1.52, "RPBE-D3": -1.39, "HSE06-D3": -1.71, "ωB97M-V": -1.63}, {"member": "bare anatase TiO₂(101)", "note": "0.9 per nm²; O bonded to the surface's Ti at 1.86 Å", "r²SCAN+rVV10": -1.08, "rev-vdW-DF2": -0.87, "RPBE-D3": -0.54, "HSE06-D3": -1.12, "ωB97M-V": -0.94}, {"member": "bare monoclinic ZrO₂(-111)", "note": "0.8 per nm²; O bonded to the surface's Zr at 1.98 Å, with 1 Zr–O bond of the slab opened", "r²SCAN+rVV10": -1.84, "rev-vdW-DF2": -1.61, "RPBE-D3": -1.38, "HSE06-D3": -1.96, "ωB97M-V": -1.79}, {"member": "bare monoclinic HfO₂(-111)", "note": "0.8 per nm²; O bonded to the surface's Hf at 1.96 Å, with 1 Hf–O bond of the slab opened", "r²SCAN+rVV10": -1.94, "rev-vdW-DF2": -1.66, "RPBE-D3": -1.4, "HSE06-D3": -1.96, "ωB97M-V": -1.81}], "agreement": {"margin": 0.05, "all methods": {"on_each_member's_sign": {"agree": 4, "disagree": 0}, "on_each_pair's_order": {"agree": 3, "disagree": 0, "too_close_to_tell": 3}}, "rev-vdW-DF2 against r²SCAN+rVV10": {"on_each_member's_sign": {"agree": 4, "disagree": 0}, "on_each_pair's_order": {"agree": 5, "disagree": 0, "too_close_to_tell": 1}, "mean_difference": 0.23, "mean_absolute_difference_as_percent_of_the_mean_size": 14.0, "mean_absolute_difference_in_changes_between_members_as_percent_of_their_mean_size": 9.6}, "RPBE-D3 against r²SCAN+rVV10": {"on_each_member's_sign": {"agree": 4, "disagree": 0}, "on_each_pair's_order": {"agree": 3, "disagree": 0, "too_close_to_tell": 3}, "mean_difference": 0.468, "mean_absolute_difference_as_percent_of_the_mean_size": 28.4, "mean_absolute_difference_in_changes_between_members_as_percent_of_their_mean_size": 26.3}, "HSE06-D3 against r²SCAN+rVV10": {"on_each_member's_sign": {"agree": 4, "disagree": 0}, "on_each_pair's_order": {"agree": 5, "disagree": 0, "too_close_to_tell": 1}, "mean_difference": -0.0425, "mean_absolute_difference_as_percent_of_the_mean_size": 2.9, "mean_absolute_difference_in_changes_between_members_as_percent_of_their_mean_size": 15.2}, "ωB97M-V against r²SCAN+rVV10": {"on_each_member's_sign": {"agree": 4, "disagree": 0}, "on_each_pair's_order": {"agree": 5, "disagree": 0, "too_close_to_tell": 1}, "mean_difference": 0.103, "mean_absolute_difference_as_percent_of_the_mean_size": 6.2, "mean_absolute_difference_in_changes_between_members_as_percent_of_their_mean_size": 11.5}}}]}